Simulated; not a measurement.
{"material": "I4₁md NbP(001) on R-3m MgCN₂(01-12)", "family": "metals on semiconductors and insulators", "design": {"substrate": "MgCN2", "film": "NbP", "fit": 1}, "method": "One abrupt interface between two stoichiometric slabs in vacuum, at 0 K, with the film strained to the substrate. The bulk runs that line the slabs up are on that build too, but HSE06's edges are from an earlier one, and keep the places that they have there against the middle of r²SCAN+rVV10's gap. Indices are on the axes of each space group's standard setting. Each crystal was relaxed beforehand in r²SCAN+rVV10 in VASP. The learned potential PET-MAD ranked its faces and endings, and with D3 chose the arrangement, and but for magnetic metals and some other magnets set the film's thinning and inner displacements and each slab's far face, which DFT holds as they are. On earlier builds of our DFT code (PAW, 480 eV, dipole correction), r²SCAN+rVV10 first relaxed up to 6 Å on each side of the interface, and the same atoms of each slab alone, for up to three pairs of endings. The reported pair is the one that then had the highest work of separation less the cost of its two cuts, which is the potential's less what the bare slabs gain in DFT. The (001) of NbP is cut with its metal outermost. Wherever its bare slab's outer plane isn't yet wholly of P, the method starts that slab again with its outer bilayer slid and turned over, so that each Nb lies over an atom of P in the next bilayer, and each P over one of Nb. The film is then joined to the substrate again. PET-MAD, with D3, tries 48 placings of the two relaxed slabs as rigid bodies, and r²SCAN+rVV10 relaxes the best. That cell ends 0.43 J/m² below the first, so it's reported, and its positions from the learned potential are that placing's. In the reported joined cell, NbP's outer plane is wholly of P. The other bare slab is the search's own, and may not be its lowest. Band edges are those of the unstrained bulk crystals in HSE06, plus any spin–orbit shift, lined up by the atoms' potentials in each slab's middle, and followed to the interface along any field there.", "check_against_measurements": {"summary": "The barriers were compared with published measurements on 249 pairs, whatever face was measured and with a pair's two barriers related by its measured gap, and were 0.45 eV off for electrons and 0.53 for holes (root mean square), with the largest misses on wide gaps. Their differences between two substrates under one metal beat predicting none, though for electrons only narrowly without the gaps of over 5 eV, but those between two metals on one substrate didn't: they were 0.44 eV off against 0.38, though 70% of those measured at 0.2 eV or more had the right sign. The works were compared with those of 62 pairs, mostly from liquid drops on ceramics or glass and then raised by 28% (the median by which the solid metals' calculated surface energies exceed their liquids' measured surface tensions), and were 0.76 J/m² too high on average, most of all on nitrides, SiC and diamond, and their differences were worse than predicting none (1.04 against 0.54 J/m²). The dipole is unchecked. Where two metals' barriers were calculated to differ by 0.65 eV or more, the measured difference was typically a third of that, so a ranking of metals is the calculation's, and may not hold in real contacts. The 25 electron barriers that were calculated at 0.6 eV or less, with 1.5 eV or more for holes, were 0.5 eV too low on average. About a fifth of the library was added after this comparison: most of its magnets, ordered alloys and semimetals, every crystal of over 24 atoms, and those with Pr, Nd or a noble gas. Eleven electron barriers with those metals, seven of them Cr's, were then 0.77 eV off, or 0.43 without Cr on BN, which was 2.2 eV too low. Three more were stopped unfinished.", "properties": {"electron barrier": {"bar": "missed, with an error in a change of substrate of 0.63 eV, against a bar of 0.40 and 1.31 for predicting no change", "least_change_taken_as_resolved": "0.65 eV"}, "hole barrier": {"bar": "missed, with an error in a change of substrate of 0.80 eV, against a bar of 0.40 and 1.71 for predicting no change", "least_change_taken_as_resolved": "0.8 eV"}}, "failed": {"a barrier's change between two metals on one substrate": "an error of 0.44 eV, against a bar of 0.40 and 0.38 for predicting no change", "work of separation": "an error in a change of 1.04 J/m², against a bar of 0.45 and 0.54 for predicting no change"}}, "known_limit": "Against measurements of liquid metals on crystals with a gap, this method's works of separation did worse than predicting no change. They are those of ideal, clean faces, and can be many times the measured ones, above all on diamond, SiC and nitrides. Our DFT code often warns that a k-mesh, which is shifted off Γ, lacks the crystal's symmetry. For 107 bulk crystals with that warning, the HSE06 gaps were within 0.1 eV of VASP's. Its effect on the slabs is untested.", "warnings": ["Nothing tests how far the two crystals would react in time, or whether this interface could be grown. Other faces, endings or oxygen contents can give very different values."], "caution": "Some of these results are doubtful; see the notes after them.", "substrate": {"formula": "MgCN2", "space_group": "R-3m", "lattice_lengths_A": [3.243, 3.243, 14.116], "face": "(01-12)", "cells_in_the_ending": 1, "outer_planes_before_relaxing": "N, MgC at 0.5 Å, N at 0.9 Å, N at 2.6 Å", "on_the_relaxed_bare_face": "each element's outermost atom lies at a depth of 0.0 Å for N, 0.3 Å for C and 0.5 Å for Mg", "hse06_gap_eV": 5.03, "r2scan_rvv10_gap_without_spin_orbit_coupling_eV": 4.21, "spin_orbit_coupling_included": false, "bare_ionisation_energy_eV": 6.16, "bare_electron_affinity_eV": 1.13}, "film": {"formula": "NbP", "space_group": "I4_1md", "lattice_lengths_A": [3.334, 3.334, 11.399], "face": "(001)", "cells_in_the_ending": 1, "outer_planes_before_relaxing": "Nb, P at 0.9 Å, Nb at 2.8 Å", "on_the_relaxed_bare_face": "each element's outermost atom lies at a depth of 0.0 Å for P and 0.9 Å for Nb", "note": "The lattice lengths are the unstrained crystal's, and the bare levels the strained film's.", "bare_work_function_eV": 4.6}, "fit": "3 cells of NbP(001) on 2 of MgCN₂(01-12), with [010] along [2-1-10], in 32.8 Å² and 86 atoms; the film is strained by +1.2% and −2.7% in the plane and +0.8% along its normal", "values": {"electron_barrier_eV": 3.12, "hole_barrier_eV": 1.9, "work_of_separation_J_per_m2": 0.47, "shortest_distance_across_A": 3.04, "interface_dipole_eV": 0.34}, "standard_errors": {}, "definitions": {"electron_barrier_eV": "The substrate's conduction edge less the Fermi level.", "hole_barrier_eV": "The Fermi level less the substrate's valence edge.", "work_of_separation_J_per_m2": "The energy to part the interface into two relaxed slabs, with the film still strained.", "shortest_distance_across_A": "The shortest distance between an atom of the substrate and one of the film.", "interface_dipole_eV": "How far joining raises the film's levels against the substrate's, from where a common vacuum level puts them."}, "search": ["the learned potential PET-MAD, with D3's dispersion, relaxed 32 placings, and has a work of separation of 1.76 J/m² for the first joined cell, against its own bare slabs", "MgCN₂ ends, before relaxing and in one cell of its face, in N, MgC at 0.5 Å, N at 0.9 Å, N at 2.6 Å", "NbP ends, before relaxing and in one cell of its face, in Nb, P at 0.9 Å, Nb at 2.8 Å"], "other_endings": [], "bonding": "shortest distance across 3.04 Å (P–Mg, the film's atom first); contacts within 1.17 times their covalent radii and 0.7 Å of both atoms' shortest: none", "structure": {"cell_A": [[3.243, 0.0, 0.0], [0.0, 10.128, 0.0], [0.0, 0.0, 44.8]], "symbols": "N Mg C N N Mg C N N Mg C N N Mg C N N Mg C N N Mg C N N Mg C N N Mg C N N Mg C N N Mg C N N Mg C N N Mg C N N Mg C N N Mg C N P Nb P Nb P Nb P Nb P Nb P Nb P Nb P Nb P Nb P Nb P Nb P Nb P Nb P Nb P Nb", "substrate_atoms": 56, "positions_from_the_learned_potential_A": [[1.62, 2.48, 6.75], [3.24, 3.78, 7.19], [1.62, 1.31, 7.07], [1.62, 0.13, 7.44], [3.24, 3.56, 9.32], [1.62, 4.95, 9.68], [3.24, 2.41, 9.73], [3.24, 1.26, 10.14], [1.62, 4.58, 11.86], [0.0, 0.91, 12.32], [1.62, 3.44, 12.32], [1.62, 2.3, 12.77], [0.0, 0.56, 14.47], [1.62, 1.95, 14.93], [0.0, 4.48, 14.93], [0.0, 3.34, 15.38], [1.62, 1.59, 17.08], [0.0, 2.99, 17.53], [1.62, 0.46, 17.53], [1.62, 4.38, 17.99], [3.24, 2.65, 19.71], [1.62, 4.02, 20.17], [0.0, 1.5, 20.12], [0.0, 0.35, 20.53], [1.62, 3.77, 22.42], [0.0, 0.13, 22.65], [1.62, 2.59, 22.79], [1.62, 1.42, 23.12], [1.62, 7.54, 6.75], [3.24, 8.85, 7.19], [1.62, 6.38, 7.07], [1.62, 5.2, 7.44], [3.24, 8.62, 9.32], [1.62, 10.01, 9.68], [3.24, 7.47, 9.73], [3.24, 6.33, 10.14], [1.62, 9.65, 11.86], [0.0, 5.98, 12.32], [1.62, 8.51, 12.32], [1.62, 7.37, 12.77], [0.0, 5.62, 14.47], [1.62, 7.01, 14.93], [0.0, 9.55, 14.93], [0.0, 8.41, 15.38], [1.62, 6.66, 17.08], [0.0, 8.05, 17.53], [1.62, 5.52, 17.53], [1.62, 9.45, 17.99], [0.0, 7.71, 19.71], [1.62, 9.09, 20.17], [0.0, 6.56, 20.12], [3.24, 5.41, 20.53], [1.62, 8.84, 22.42], [0.0, 5.19, 22.65], [1.62, 7.65, 22.79], [1.62, 6.49, 23.12], [1.61, 5.51, 38.05], [3.24, 3.82, 37.15], [3.24, 5.51, 35.22], [1.62, 3.82, 34.25], [3.24, 7.21, 32.34], [1.62, 5.52, 31.38], [1.62, 7.21, 29.49], [3.24, 5.52, 28.58], [3.24, 8.89, 25.86], [1.62, 7.21, 26.75], [1.61, 2.13, 38.05], [3.24, 0.44, 37.15], [3.24, 2.13, 35.22], [1.62, 0.45, 34.25], [3.24, 3.83, 32.34], [1.62, 2.14, 31.38], [1.62, 3.83, 29.49], [3.24, 2.14, 28.58], [3.24, 5.52, 25.86], [1.62, 0.45, 26.75], [1.61, 8.88, 38.05], [3.24, 7.2, 37.15], [3.24, 8.89, 35.22], [1.62, 7.2, 34.25], [3.24, 0.45, 32.34], [1.62, 8.89, 31.38], [1.62, 0.45, 29.49], [3.24, 8.89, 28.58], [3.24, 2.14, 25.86], [1.62, 3.83, 26.75]], "relaxed_positions_A": [[1.62, 2.48, 6.75], [3.24, 3.78, 7.19], [1.62, 1.31, 7.07], [1.62, 0.13, 7.44], [3.24, 3.56, 9.32], [1.62, 4.95, 9.68], [3.24, 2.41, 9.73], [3.24, 1.26, 10.14], [1.62, 4.58, 11.86], [0.0, 0.91, 12.32], [1.62, 3.44, 12.32], [1.62, 2.3, 12.77], [0.0, 0.56, 14.47], [1.62, 1.95, 14.93], [0.0, 4.48, 14.93], [0.0, 3.34, 15.38], [1.62, 1.59, 17.08], [0.0, 2.99, 17.53], [1.62, 0.46, 17.53], [1.62, 4.38, 17.99], [3.24, 2.67, 19.74], [1.62, 4.05, 20.19], [-0.0, 1.51, 20.13], [0.0, 0.36, 20.51], [1.62, 3.8, 22.49], [0.0, 0.11, 22.65], [1.62, 2.6, 22.78], [1.62, 1.42, 23.05], [1.62, 7.54, 6.75], [3.24, 8.85, 7.19], [1.62, 6.38, 7.07], [1.62, 5.2, 7.44], [3.24, 8.62, 9.32], [1.62, 10.01, 9.68], [3.24, 7.47, 9.73], [3.24, 6.33, 10.14], [1.62, 9.65, 11.86], [0.0, 5.98, 12.32], [1.62, 8.51, 12.32], [1.62, 7.37, 12.77], [0.0, 5.62, 14.47], [1.62, 7.01, 14.93], [0.0, 9.55, 14.93], [0.0, 8.41, 15.38], [1.62, 6.66, 17.08], [0.0, 8.05, 17.53], [1.62, 5.52, 17.53], [1.62, 9.45, 17.99], [0.0, 7.71, 19.71], [1.62, 9.1, 20.15], [-0.0, 6.57, 20.16], [3.24, 5.43, 20.61], [1.62, 8.85, 22.36], [-0.0, 5.21, 22.76], [1.62, 7.69, 22.78], [1.62, 6.54, 23.19], [1.62, 5.49, 37.96], [3.24, 3.8, 37.06], [3.24, 5.49, 35.13], [1.62, 3.8, 34.16], [3.24, 7.18, 32.25], [1.62, 5.5, 31.29], [1.62, 7.19, 29.39], [3.24, 5.5, 28.49], [3.24, 8.89, 25.73], [1.62, 7.18, 26.6], [1.62, 2.11, 37.96], [3.24, 0.42, 37.06], [3.24, 2.11, 35.13], [1.62, 0.42, 34.16], [3.24, 3.81, 32.25], [1.62, 2.12, 31.29], [1.62, 3.81, 29.41], [3.24, 2.12, 28.51], [3.24, 5.46, 25.79], [1.62, 0.44, 26.65], [1.62, 8.86, 37.96], [3.24, 7.17, 37.06], [3.24, 8.86, 35.13], [1.62, 7.18, 34.16], [3.24, 0.43, 32.25], [1.62, 8.87, 31.29], [1.62, 0.42, 29.4], [3.24, 8.86, 28.47], [3.24, 2.13, 25.82], [1.62, 3.79, 26.69]], "largest_force_eV_per_A": 0.058}, "notes_on_the_results": {"warnings": ["The joined cell has rearranged, moving an atom of Nb in NbP by 2.0 Å, and another search could end elsewhere.", "Alone, the slab of NbP has rearranged, moving an atom of Nb by 2.0 Å, much as in the joined cell. Its bare levels are that slab's, and the work is measured against it.", "The new slab is one more start, and not a search of the face's reconstructions, and the second joined cell is one more placing. A lower joined cell would have a higher work, and could have another line-up and dipole. The comparison with measurements had each search's own bare slabs and joined cell, so it doesn't test a work that is found this way."]}, "run_times": ["structure search with the learned potential PET-MAD and D3 (86 atoms): 203 s on 16 vCPUs (AMD EPYC).", "r²SCAN+rVV10 potentials and edges of a bulk crystal in our DFT code (4 atoms): 4 s on 16 vCPUs (AMD EPYC).", "HSE06 band edges of a bulk crystal in our DFT code (4 atoms): 6 s on 16 vCPUs (AMD EPYC).", "r²SCAN+rVV10 relaxation of a slab in our DFT code, 3 runs (30 to 86 atoms): 35 to 301 s each on 16 vCPUs (AMD EPYC).", "r²SCAN+rVV10 single point of a slab in our DFT code, 3 runs (30 to 86 atoms): 28 to 96 s each on 16 vCPUs (AMD EPYC).", "r²SCAN+rVV10 single point of a slab in our DFT code, 2 runs (86 atoms): 67 to 97 s each on 16 vCPUs (AMD EPYC).", "r²SCAN+rVV10 single point of a slab in our DFT code, 3 runs (30 to 56 atoms): 34 to 46 s each on 8 vCPUs (AMD EPYC).", "potentials and band edges of a bulk crystal in our DFT code, in r²SCAN+rVV10 (4 atoms): 5 s on 16 vCPUs (AMD EPYC).", "r²SCAN+rVV10 relaxation of a slab in our DFT code (30 atoms): 65 s on 8 vCPUs (AMD EPYC).", "search of a film's placings with the learned potential PET-MAD and D3 (86 atoms): 53 s on 16 vCPUs (Intel Xeon).", "r²SCAN+rVV10 relaxation of a slab in our DFT code (86 atoms): 96 s on 16 vCPUs (AMD EPYC).", "HSE06 band edges of MgCN₂, at listed points and over the zone, in our DFT code (4 atoms): 9 s on 16 vCPUs (AMD EPYC)."]}